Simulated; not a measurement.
{"property": "nucleation of a metal on a surface: a small cluster, flat against heaped", "metal": "Mn", "atoms": 4, "substrate": "bare monoclinic HfO₂(-111)", "series": ["Mn clusters on bare monoclinic HfO₂(-111), by the number of atoms", "Clusters of 4 atoms on bare monoclinic HfO₂(-111), by the metal", "Clusters of 4 Mn atoms, by the substrate"], "slab": "The slab was cut from the bulk crystal, with 3 trilayers, of which the lowest is held. Its back is bare and relaxed. Its cell has 108 atoms.", "method": "Plane-wave PAW DFT, with a dipole correction, a 2×2 k-mesh and 0.03 eV of Gaussian smearing, from which the energies are extrapolated to none. r²SCAN+rVV10 (cutoff 570 eV) chose the structures. PBEsol (510 eV) and rev-vdW-DF2 (510 eV) relaxed those again wherever they give a value, with no wider search. All are on r²SCAN+rVV10's lattice. HSE06+D3(BJ) (510 eV) gives single points on r²SCAN+rVV10's structures. In the DFT code each final energy had a search for lower electronic states with collinear spins, which doesn't try every magnetic order. There is no spin–orbit, zero-point or thermal term, and no vibrations were calculated. The free atom is in each method's lowest state, which needn't be the real atom's.", "search": "The learned potentials PET-MAD-S v1.6.0 and PET-OMat-S v1.0.0 (with D3) and a third one relaxed 450 random, grown and altered starts, and any that split or came within 4.3 Å of its periodic image was dropped. r²SCAN+rVV10 at 450 eV on a 1×1 k-mesh shifted off Γ began to relax 24 of their low structures, and went on with 7, of which 2 had the full settings. A potential also chose some of the relaxations' steps, but every structure here ends on DFT's own forces (at most 0.06 eV/Å, or 0.08 in the other relaxed methods).", "definitions": "A cluster is heaped if an atom sits on top of others, or stands over 1.2 Å above one and clearly further from the slab, so an upright one counts. Any other is called flat, and can be tilted, puckered or even three-dimensional. Either may be a saddle. One under which a bond of the slab has parted counts apart, as reacted. Reactions, alloying and defects weren't searched for. But for their difference, the energies are of the lower of flat and heaped, and a positive binding is a gain.", "known_errors": "This method missed our own marks against measurements. In r²SCAN+rVV10, dimers' binding on metals had a median error of 47% (0.09 eV; always guessing the measured median gives 34%), too strong in 6 of 14, with the right sign in 10 of 11 changes over 0.1 eV. Lone atoms' binding, nearly all on metals, had a median error of 26% (0.53 eV; always guessing the measured median gives 15%), too strong in 21 of 26, with the right sign in 48 of 62 changes over 0.1 eV. Whether the flat cluster of six is the lower gave the observed wetting in 50 of 59 pairs, and wrongly said 'wets' in 9 and 'does not wet' in 0, while guessing that metals alone are wetted gets 50. No nitride, silica or passivated face was among these. A search of twice the effort from another seed, on 25 random pairs of this sort, ended over 0.1 eV lower for 8 of 129 structures and as much higher for 1 (by at most 1.2 eV, or 11% of that one's binding against free atoms). It found 6 forms that the first hadn't, and missed 3. With a denser mesh (and a metal one layer thicker) or a wider sheet, the binding per atom of 12 clusters of four against free atoms moved by at most 0.09 eV (2%). Heaped less flat moved by at most 0.11 eV (10% of its mean size), but for one case whose new search missed the lowest heap, by 2.0 eV.", "doubts": ["Some of these results are doubtful; see the notes after them."], "energies_eV": {"heaped less flat, for the whole cluster (positive if flat is lower)": {"r²SCAN+rVV10": 0.28, "PBEsol": -0.06, "rev-vdW-DF2": -0.12, "HSE06+D3(BJ)": 0.24}, "binding per atom, against lone adatoms": {"r²SCAN+rVV10": 0.57, "PBEsol": 0.88, "rev-vdW-DF2": 0.74, "HSE06+D3(BJ)": 0.45}, "binding of the last atom, against a lone adatom": {"r²SCAN+rVV10": 1.03, "PBEsol": 1.55, "rev-vdW-DF2": 1.52}, "binding per atom, against free atoms": {"r²SCAN+rVV10": 2.09, "PBEsol": 2.42, "rev-vdW-DF2": 2.03, "HSE06+D3(BJ)": 1.73}, "binding against two clusters, of 2 and 2 atoms": {"r²SCAN+rVV10": 1.09, "PBEsol": 1.78, "rev-vdW-DF2": 1.47, "HSE06+D3(BJ)": 1.17}}, "agreement_on_the_sign": {"heaped less flat, for the whole cluster (positive if flat is lower)": "the methods disagree", "binding per atom, against lone adatoms": "all 4 methods agree"}, "changes_of_form": ["The methods' values for the heaped cluster are of unlike magnetic states, whose atoms' moments sum to 18.0 μB in r²SCAN+rVV10, 7.7 μB in PBEsol, 7.8 μB in rev-vdW-DF2 and 18.1 μB in HSE06+D3(BJ)."], "structures_in_r²SCAN+rVV10": {"surface_cell_ang": [[11.87, 0.0], [-4.94, 11.03]], "flat": {"shape": "planar", "raised_atoms": 0, "distances_between_neighbours_ang": [2.58, 2.61, 2.63, 2.77, 3.24], "each_atom's_nearest_in_the_slab_ang": ["O 2.07, O 2.28", "O 2.19", "O 2.16", "O 2.07, O 2.23"], "heights_over_the_clean_slab's_highest_atom_but_H_ang": [0.91, 1.14, 1.14, 1.06], "largest_move_of_a_slab_atom_but_H_ang": 0.36, "bader_charge_e": 1.07, "atoms'_Hirshfeld_moments_muB": [-4.7, 4.4, 4.2, 4.4], "moment_of_the_cell_muB": 8.0, "highest_filled_and_lowest_empty_level_on_the_mesh_from_the_vacuum_eV": [-3.79, -2.94], "binding_within_the_cluster_lifted_off_and_frozen_eV": 3.13, "binding_of_that_frozen_cluster_to_the_slab_eV": 5.24, "distance_to_its_periodic_image_ang": 7.3, "atoms_from_its_middle_ang": ["Mn -0.70 2.44 -0.15", "Mn -1.17 -0.09 0.08", "Mn 1.46 0.02 0.08", "Mn 0.41 -2.37 0.00"], "nearest_slab_atoms_ang": ["O -1.33 -2.78 -1.05", "O -0.76 4.32 -1.02", "O 2.35 -0.15 -1.88", "O -1.69 -0.31 -2.04", "O 1.40 -3.79 -1.40", "O -0.93 2.09 -2.40", "Hf 0.30 0.29 -2.43", "Hf 0.41 3.69 -2.63", "Hf -0.31 -3.68 -2.63", "O 0.66 -1.75 -3.00", "Hf 2.70 -2.20 -2.11", "Hf -2.94 1.46 -2.14", "Hf 3.30 1.81 -1.92", "Hf -3.00 -1.97 -2.00", "O -3.50 3.58 -1.59", "O -4.13 -0.14 -1.53"]}, "heaped": {"shape": "planar", "raised_atoms": 1, "distances_between_neighbours_ang": [2.49, 2.58, 2.58, 2.84, 2.87], "each_atom's_nearest_in_the_slab_ang": ["O 1.92", "O 1.97", "Hf 3.40", "O 2.06"], "heights_over_the_clean_slab's_highest_atom_but_H_ang": [1.67, 1.14, 2.34, 1.1], "largest_move_of_a_slab_atom_but_H_ang": 0.38, "bader_charge_e": 0.73, "atoms'_Hirshfeld_moments_muB": [4.7, 4.5, 4.8, 4.0], "moment_of_the_cell_muB": 18.0, "highest_filled_and_lowest_empty_level_on_the_mesh_from_the_vacuum_eV": [-3.86, -2.91], "binding_within_the_cluster_lifted_off_and_frozen_eV": 3.23, "binding_of_that_frozen_cluster_to_the_slab_eV": 4.86, "distance_to_its_periodic_image_ang": 8.0, "atoms_from_its_middle_ang": ["Mn 2.08 1.20 0.11", "Mn -2.12 -1.04 -0.42", "Mn 0.45 -1.07 0.78", "Mn -0.42 0.90 -0.46"], "nearest_slab_atoms_ang": ["O 2.85 1.78 -1.55", "O -3.51 -1.90 -1.52", "O 0.18 0.72 -2.43", "O -0.69 -2.96 -2.00", "Hf -1.92 1.12 -2.91", "Hf 1.14 2.68 -2.44", "O -1.50 -0.90 -3.48", "Hf -2.45 -2.84 -3.10", "Hf 0.56 -1.35 -2.61", "O -3.88 0.55 -2.67"]}}, "states_in_HSE06+D3(BJ)": {"flat": {"moment_of_the_cell_muB": 8.0, "highest_filled_and_lowest_empty_level_on_the_mesh_from_the_vacuum_eV": [-3.77, -2.54]}, "heaped": {"moment_of_the_cell_muB": 18.0, "highest_filled_and_lowest_empty_level_on_the_mesh_from_the_vacuum_eV": [-3.85, -2.43]}, "clean slab": {"band_edges_from_the_vacuum_on_a_2x2_mesh_through_Gamma_eV": [-7.52, -1.91]}, "D3's_part_of_heaped_less_flat_which_can_jump_with_coordination_eV": 0.23}, "lone_adatom": {"binding_against_the_free_atom_eV": {"r²SCAN+rVV10": 1.52, "PBEsol": 1.54, "rev-vdW-DF2": 1.29, "HSE06+D3(BJ)": 1.28}, "in_r²SCAN+rVV10": {"each_atom's_nearest_in_the_slab_ang": ["O 2.00"], "heights_over_the_clean_slab's_highest_atom_but_H_ang": [1.14], "largest_move_of_a_slab_atom_but_H_ang": 0.25, "bader_charge_e": 0.32, "atoms'_Hirshfeld_moments_muB": [5.0], "moment_of_the_cell_muB": 5.0, "highest_filled_and_lowest_empty_level_on_the_mesh_from_the_vacuum_eV": [-4.29, -2.48]}}, "free_atom's_unpaired_electrons": {"r²SCAN+rVV10": 5.0, "PBEsol": 5.0, "rev-vdW-DF2": 5.0, "HSE06+D3(BJ)": 5.0}, "clean_slab_in_r²SCAN+rVV10": {"band_edges_from_the_vacuum_on_a_2x2_mesh_through_Gamma_eV": [-6.84, -2.35]}, "other_runs": "Those of the lone adatom, the clean slab and the other references are in this pair's record of two atoms, and each smaller cluster's in its own.", "notes_on_the_results": {"doubts": ["With 1 Mn a reacted structure lies lower in r²SCAN+rVV10, so the intact ones that the energies use are only metastable.", "The program questioned the state or energy of the heaped cluster in PBEsol (unconfirmed_state) and the heaped cluster in HSE06+D3(BJ) (dispersion_reference_change)."]}, "run_times": ["relaxations with a learned potential, and not DFT, 5 runs (112 atoms): 1 to 26 s each on one shared H100.", "search for a cluster's structures on the learned potential PET-MAD-S v1.6.0 (112 atoms): 800 s on 8 vCPUs (Intel Xeon).", "search for a cluster's structures on the learned potential PET-OMat-S v1.0.0 (112 atoms): 606 s on 8 vCPUs (Intel Xeon).", "r²SCAN+rVV10 points of a first look at a cluster, in the DFT code, 10 runs (112 atoms): 351 to 1,235 s each on 8 vCPUs (AMD EPYC, Intel Xeon).", "r²SCAN+rVV10 points of a first look at a cluster (first steps chosen on PET-MAD-S v1.6.0, corrected to them), in the DFT code, 4 runs (112 atoms): 1,005 to 1,705 s each on 8 vCPUs (AMD EPYC, AMD EPYC 9755, Intel Xeon).", "r²SCAN+rVV10 points of a first look at a cluster (first steps chosen on PET-OMat-S v1.0.0, corrected to them), in the DFT code, 10 runs (112 atoms): 524 to 2,872 s each on 8 vCPUs (AMD EPYC, AMD EPYC 9755, Intel Xeon).", "r²SCAN+rVV10 points that relax a cluster, in the DFT code, 3 runs (112 atoms): 367 to 678 s each on 8 vCPUs (AMD EPYC, Intel Xeon).", "r²SCAN+rVV10 points that relax a cluster (first steps chosen on PET-OMat-S v1.0.0, corrected to them), in the DFT code, 4 runs (112 atoms): 632 to 2,208 s each on 8 vCPUs (AMD EPYC, AMD EPYC 9755, Intel Xeon).", "r²SCAN+rVV10 points that relax a cluster, with the search for lower states (first steps chosen on PET-OMat-S v1.0.0, corrected to them), in the DFT code (112 atoms): 7,757 s on 16 vCPUs (AMD EPYC 9755).", "r²SCAN+rVV10 points that relax a cluster, with the search for lower states, in the DFT code (112 atoms): 1,276 s on 16 vCPUs (AMD EPYC).", "PBEsol points that relax a cluster, with the search for lower states (first steps chosen on PET-OMat-S v1.0.0, corrected to them), in the DFT code (112 atoms): 892 s on 16 vCPUs (AMD EPYC).", "rev-vdW-DF2 points that relax a cluster, with the search for lower states (first steps chosen on PET-OMat-S v1.0.0, corrected to them), in the DFT code (112 atoms): 916 s on 16 vCPUs (Intel Xeon).", "HSE06+D3(BJ) single point, with no result as it ran out of memory, 2 runs: 3,845 to 6,027 s each on 32 vCPUs (AMD EPYC, Intel Xeon).", "HSE06+D3(BJ) single point of a cluster on its slab, with the search for lower states, in the DFT code, 2 runs (112 atoms): 198 to 211 s each on one H100.", "r²SCAN+rVV10 single points of a cluster lifted off its slab, with the search for lower states, in the DFT code, 2 runs (4 atoms): 586 to 593 s each on 8 vCPUs (AMD EPYC 9755).", "PBEsol points that relax a cluster, with the search for lower states, in the DFT code (112 atoms): 7,298 s on 16 vCPUs (AMD EPYC 9755).", "rev-vdW-DF2 points that relax a cluster, with the search for lower states, in the DFT code (112 atoms): 2,894 s on 16 vCPUs (AMD EPYC)."]}